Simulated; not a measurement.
{"reaction": "Ru(tmm)(CO)2 + HBr → RuH(tmm)Br(CO)2", "what": "Oxidative addition in the gas: the metal inserts into the Br–H bond of HBr.", "abbreviations": {"tmm": "trimethylenemethane, C4H6"}, "about": "One reaction of two uncharged molecules in the gas. The first is a precursor for atomic layer or chemical vapour deposition, a fragment of one or the product of its earlier exchanges, and the other a co-reactant, etchant, by-product or radical that it may meet. Such reactions run where doses overlap, and are only analogues of those on a surface. The reaction was listed by rule, so the same pair may react faster in another way, and its molecules may never have been made. Each is taken as a monomer, though some, such as BH3 and many of Al's, dimerise. Formulas show which atoms are joined, and no multiple bonds.", "method": {"program": "PySCF 2.15.1, in Gaussian basis sets with density fitting. Elements beyond Kr have scalar-relativistic core potentials, and lighter ones no relativity.", "search": "The learned potential OrbMol-v2 searched each molecule's shapes, conformers and spins. It sought the path from random guesses with the bonds half made, and by drawing the free molecules together, and followed each saddle down on both sides. Isomers of one complex are taken to interconvert freely.", "structures": "The lowest few forms of each molecule and the lowest path's saddles were relaxed in ωB97X-D3(BJ), in def2-TZVP with def2-SVP on C and H. So were that path's intermediates, and the reactants' complex and the deepest one where the potential binds them by over 34 kJ/mol, in one whole spin. That functional also gave the harmonic vibrations (by finite differences), the dipoles, the Mayer bond orders and the Hirshfeld charges, whose free atoms are spherical, spin-restricted Hartree–Fock ones."}, "no_result": "No minimum was found in which RuH(tmm)Br(CO)2 stays as it's written. In ωB97X-D3(BJ) the lowest of its 2 starts relaxed to a form in which a new C–H bond has formed. So no path was sought.", "run_times": ["search over shapes, conformers and spins, with the learned potential OrbMol-v2, 3 runs (2 to 17 atoms): 14 to 110 s each on 4 vCPUs (AMD EPYC).", "ωB97X-D3(BJ) relaxations and vibrations, and single points in four functionals, in PySCF, 2 runs (15 to 17 atoms): 920 to 1,134 s each on 8 vCPUs (AMD EPYC).", "ωB97X-D3(BJ) relaxations and vibrations, and single points in four functionals, in PySCF (2 atoms): 10 s on 4 vCPUs (AMD EPYC)."]}